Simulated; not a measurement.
{"formula": "YPd4P2", "space_group": "Pnma", "property": "orbital make-up of the electronic states", "method": {"name": "r²SCAN, with Löwdin's projections of the states", "program": "our DFT code", "known_error": "In our tests on 61 crystals, our DFT code and VASP agreed within 0.05 eV on a centre and 1 point on a share nine times in ten, but another choice of orbitals often changes a share by 10 to 60% of itself, and typically moves a centre by 0.1 eV, or by 0.3 for an early metal's d and 0.7 for a metal's p."}, "notes": ["Our DFT code projects the states on free atoms' orbitals, made orthogonal by Löwdin's method, and our own script averages over energy, so counts and shares are approximate.", "A shell's centre is the mean energy of the middle 80% of its filled states, over all its element's atoms, and its marks are the means around their 10% and 90% points. Its count includes its share of the bonds, so a formally empty shell has one too.", "Energies are from the Fermi level, and states are counted down to −12 eV, or −17 for Y 4d and P 3p. A shell may have gaps between its marks, so its centre is a mean and needn't be a level. Weight in a distant band can pull a mark far out, and the centre too.", "Densities of states are of both spins, and are converged to about 5%, except beside narrow peaks and in dips. Those at the Fermi level are averaged over about 0.1 eV, so beside a steep edge they take in its tail.", "The rest of the states lies in shells that aren't named, such as most elements' outer s, or in no orbital, as between the atoms. Most metals' empty p shells aren't projected on, so their neighbours' counts and shares take in part of that weight.", "The d shell of Y is wide enough to take in part of the neighbours' states, so its weight in the filled states and at the Fermi level can be too high."], "caution": "The crystal's structure or ground state is in some doubt; see the notes after the results.", "values": {"filled_shells": {"Y 4d": {"electrons_per_atom": 2.0, "centre_eV": -3.13, "lower_mark_eV": null, "upper_mark_eV": -0.5}, "Pd 4d": {"electrons_per_atom": 9.2, "centre_eV": -3.63, "lower_mark_eV": -5.9, "upper_mark_eV": -1.8}, "P 3p": {"electrons_per_atom": 3.7, "centre_eV": -4.69, "lower_mark_eV": -6.8, "upper_mark_eV": -0.9}}, "states_at_the_fermi_level_per_eV_per_atom": 0.32, "mean_states_per_eV_per_atom_in_ranges_from_the_fermi_level": {"−1.5 to 0 eV": 0.45, "−0.3 to 0 eV": 0.36, "0 to 0.3 eV": 0.35, "0 to 1.5 eV": 0.36}, "shares_at_the_fermi_level_percent": {"Pd 4d": 42, "P 3p": 29, "Y 4d": 17, "the rest": 12}, "states_at_the_fermi_level_per_eV_per_atom_of_its_element": {"Y 4d": 0.36, "Pd 4d": 0.23, "P 3p": 0.32}}, "structure": {"cell": {"a": 7.345, "b": 4.139, "c": 15.061}, "sites": [["Y", "4c", 0.1409, 0.25, 0.1829], ["Pd", "4c", 0.0187, 0.25, 0.6747], ["Pd", "4c", 0.0338, 0.25, 0.9419], ["Pd", "4c", 0.2366, 0.25, 0.3824], ["Pd", "4c", 0.3796, 0.25, 0.0077], ["P", "4c", 0.1911, 0.25, 0.8049], ["P", "4c", 0.223, 0.25, 0.554]], "relaxed_in": "r²SCAN", "starting_structure": "a guess, made by putting other elements into another crystal's structure, and relaxing or resizing it with learned potentials"}, "ground_state": {"method": "r²SCAN", "program": "our DFT code", "energy_above_hull_meV_per_atom": 0, "magnetic_order": "none"}, "notes_on_the_results": {"notes": ["Part of Y 4d lies far down, among the s bands, which pull its lower mark down to −8.5 eV, so that isn't given as a value.", "Within 1.5 eV of the Fermi level the density of states, per eV and atom and averaged over about 0.1 eV, is highest (0.59) at −0.80 eV. Within 1.5 eV of the Fermi level it is lowest (0.32) at the Fermi level.", "The remaining notes are on the crystal's structure and ground state.", "Learned potentials relaxed some other structures of this formula and put them higher, and DFT didn't calculate them, so one may still be lower."]}, "run_times": {"this_property": ["Our DFT code, r²SCAN single point with density of states (28 atoms, 135 k-points, 720-point k-mesh for the density of states): 3.2 min on 16 vCPUs (Intel Xeon)."]}}